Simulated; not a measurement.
{"material": "F-43m BeSe(100) on R-3c CaCO₃(10-14)", "family": "junctions of semiconductors and insulators", "design": {"substrate": "CaCO3", "film": "BeSe", "fit": 1}, "method": "One abrupt interface between two stoichiometric slabs in vacuum, at 0 K, with the film strained to the substrate. Indices are on the axes of each space group's standard setting. Each crystal was relaxed beforehand in r²SCAN+rVV10 in VASP. The learned potential PET-MAD ranked its faces and endings, and with D3 chose the arrangement, and but for magnetic metals and some other magnets set the film's thinning and inner displacements and each slab's far face, which DFT holds as they are. r²SCAN+rVV10 in our DFT code (PAW, 480 eV, dipole correction) relaxed up to 6 Å on each side of the interface, and the same atoms of each slab alone, for up to three pairs of endings. The values are those of the pair with the highest work of separation less the cost of its two cuts, which is the potential's less what the bare slabs gain in DFT. Band edges are those of the unstrained bulk crystals in HSE06, plus any spin–orbit shift from r²SCAN in VASP, lined up by the atoms' potentials in each slab's middle, and followed to the interface along any field there.", "check_against_measurements": {"summary": "The valence offsets were compared with published measurements on 103 pairs, whatever face was measured, and the conduction offsets on 40, many of them derived from measured gaps. They were 0.91 and 0.93 eV off (root mean square). Half of the valence offsets were within 0.38 eV, but 19 missed by over 1 eV, and the worst by 3.9 eV. Sorted afterwards, those with a face that is said to be made neutral by a partly filled plane, or with a warning of a field, did no better than predicting no change, and those with a gap of over 6 eV were about 1.2 eV off. The work and the dipole are unchecked. About a fifth of the library was added after this comparison: most of its magnets, ordered alloys and semimetals, every crystal of over 24 atoms, and those with Pr, Nd or a noble gas.", "properties": {"valence offset": {"bar": "missed, with a mean error in a change of 0.92 eV, against a bar of 0.35 and 1.76 for predicting no change", "least_change_taken_as_resolved": "0.95 eV"}, "conduction offset": {"bar": "missed, with a mean error in a change of 0.70 eV, against a bar of 0.35 and 1.42 for predicting no change", "least_change_taken_as_resolved": "0.95 eV"}}}, "known_limit": "Our DFT code often warns that a k-mesh, which is shifted off Γ, lacks the crystal's symmetry. For 107 bulk crystals with that warning, the HSE06 gaps were within 0.1 eV of VASP's. Its effect on the slabs is untested.", "warnings": ["Nothing tests how far the two crystals would react in time, or whether this interface could be grown. Other faces, endings or oxygen contents can give very different values."], "caution": "Some of these results are doubtful; see the notes after them.", "substrate": {"formula": "CaCO3", "space_group": "R-3c", "lattice_lengths_A": [5.006, 5.006, 16.782], "face": "(10-14)", "cells_in_the_ending": 1, "outer_planes_before_relaxing": "O₂, Ca₂C₂O₂ at 0.8 Å, O₂ at 1.6 Å", "on_the_relaxed_bare_face": "each element's outermost atom lies at a depth of 0.0 Å for O, 0.7 Å for C and 0.8 Å for Ca", "hse06_gap_eV": 7.13, "r2scan_rvv10_gap_without_spin_orbit_coupling_eV": 5.76, "spin_orbit_coupling_included": false, "bare_ionisation_energy_eV": 7.49, "bare_electron_affinity_eV": 0.36}, "film": {"formula": "BeSe", "space_group": "F-43m", "lattice_lengths_A": [5.156, 5.156, 5.156], "face": "(100)", "cells_in_the_ending": 2, "outer_planes_before_relaxing": "Be, Se₂ at 1.3 Å, Be₂ at 2.6 Å", "on_the_relaxed_bare_face": "each element's outermost atom lies at a depth of 0.0 Å for Be and 0.1 Å for Se", "note": "The lattice lengths are the unstrained crystal's, and the bare levels the strained film's.", "hse06_gap_eV": 3.34, "r2scan_rvv10_gap_without_spin_orbit_coupling_eV": 3.06, "spin_orbit_coupling_included": true, "bare_ionisation_energy_eV": 6.12, "bare_electron_affinity_eV": 2.78}, "fit": "6 cells of BeSe(100) on 2 of CaCO₃(10-14), with [010] along [1-210], in 80.5 Å² and 204 atoms; the film is strained by +4.0% and −2.9% in the plane and −0.1% along its normal", "values": {"valence_offset_eV": 2.93, "conduction_offset_eV": -0.87, "work_of_separation_J_per_m2": 1.03, "shortest_distance_across_A": 1.57, "interface_dipole_eV": 1.56, "alignment": "straddling (type I), with the lower conduction edge in BeSe and the higher valence edge in BeSe"}, "standard_errors": {}, "definitions": {"valence_offset_eV": "The film's valence edge less the substrate's.", "conduction_offset_eV": "The film's conduction edge less the substrate's.", "work_of_separation_J_per_m2": "The energy to part the interface into two relaxed slabs, with the film still strained.", "shortest_distance_across_A": "The shortest distance between an atom of the substrate and one of the film.", "interface_dipole_eV": "How far joining raises the film's levels against the substrate's, from where a common vacuum level puts them."}, "search": ["the learned potential PET-MAD, with D3's dispersion, relaxed 32 placings of 2 pairs of endings, and has a work of separation of 1.10 J/m² for this one", "CaCO₃ ends, before relaxing and in one cell of its face, in O₂, Ca₂C₂O₂ at 0.8 Å, O₂ at 1.6 Å", "BeSe(100) is made neutral by a partly filled outer plane, and ends, before relaxing and in 2 cells of its face, in Be, Se₂ at 1.3 Å, Be₂ at 2.6 Å"], "other_endings": ["in the same DFT with BeSe ending in Se, Be₂ at 1.3 Å, Se₂ at 2.6 Å, which ranks 0.95 J/m² behind: valence offset −0.71 eV, conduction offset −4.51 eV, dipole −0.54 eV and work of separation 0.20 J/m², with a bare ionisation energy of 7.66 eV for BeSe and Se–Ca nearest across (its joined cell's furthest atom, of Be, moved 0.49 Å)"], "bonding": "shortest distance across 1.57 Å (Be–O, the film's atom first); contacts within 1.17 times their covalent radii and 0.7 Å of both atoms' shortest: Be–O 3.7 per nm² at 1.57–1.61 Å, Se–Ca 6.2 per nm² at 3.11–3.38 Å", "structure": {"cell_A": [[5.006, 0.0, 0.0], [0.0, 16.089, 0.0], [0.0, 0.0, 48.0]], "symbols": "O O Ca Ca C C O O O O O O Ca Ca C C O O O O O O Ca Ca C C O O O O O O Ca Ca C C O O O O O O Ca Ca C C O O O O O O Ca Ca C C O O O O O O Ca Ca C C O O O O O O Ca Ca C C O O O O O O Ca Ca C C O O O O O O Ca Ca C C O O O O O O Ca Ca C C O O O O O O Ca Ca C C O O O O Be Se Se Be Be Se Se Be Be Se Se Be Be Se Se Be Be Se Se Be Be Se Se Be Be Se Se Be Be Se Se Be Be Se Se Be Be Se Se Be Be Se Se Be Be Se Se Be Be Se Se Be Be Se Se Be Be Se Se Be Be Se Se Be Be Se Se Be Be Se Se Be Be Se Se Be Be Se Se Be Be Se Se Be", "substrate_atoms": 120, "positions_from_the_learned_potential_A": [[4.18, 1.81, 6.82], [0.81, 5.83, 6.82], [2.48, 4.45, 7.57], [2.52, 0.43, 7.57], [0.02, 6.56, 7.49], [4.97, 2.53, 7.49], [3.74, 6.44, 7.4], [1.25, 2.42, 7.4], [0.5, 7.47, 8.29], [4.49, 3.44, 8.3], [1.89, 4.85, 9.77], [3.11, 0.83, 9.77], [0.0, 7.7, 10.54], [5.0, 3.68, 10.54], [2.49, 1.65, 10.55], [2.51, 5.67, 10.55], [1.21, 1.68, 10.55], [3.79, 5.7, 10.56], [3.16, 2.43, 11.32], [1.84, 6.45, 11.32], [4.36, 7.95, 12.79], [0.65, 3.93, 12.79], [2.5, 2.72, 13.57], [2.5, 6.74, 13.57], [0.0, 4.73, 13.57], [0.0, 0.71, 13.57], [3.72, 4.73, 13.57], [1.29, 0.71, 13.57], [0.65, 5.53, 14.35], [4.36, 1.51, 14.35], [1.86, 3.02, 15.81], [3.15, 7.04, 15.81], [0.0, 5.84, 16.58], [0.0, 1.81, 16.58], [2.5, 7.85, 16.58], [2.5, 3.82, 16.58], [1.21, 7.85, 16.58], [3.79, 3.82, 16.58], [3.15, 0.61, 17.36], [1.86, 4.63, 17.36], [4.34, 6.12, 18.83], [0.61, 1.98, 18.9], [2.52, 0.79, 19.62], [2.51, 4.86, 19.6], [4.99, 2.81, 19.67], [0.02, 6.91, 19.57], [3.7, 2.81, 19.69], [1.3, 6.86, 19.54], [0.64, 3.62, 20.42], [4.44, 7.77, 20.32], [1.82, 1.29, 22.11], [3.32, 5.41, 21.76], [4.96, 4.03, 22.61], [0.01, 15.98, 22.83], [2.49, 6.19, 22.38], [2.68, 2.09, 22.61], [1.23, 5.88, 22.42], [3.93, 1.87, 22.57], [2.87, 7.28, 22.89], [2.3, 3.24, 23.14], [4.18, 9.86, 6.82], [0.81, 13.87, 6.82], [2.48, 12.49, 7.57], [2.52, 8.47, 7.57], [0.02, 14.6, 7.49], [4.97, 10.58, 7.49], [3.74, 14.49, 7.4], [1.25, 10.46, 7.4], [0.5, 15.52, 8.29], [4.49, 11.49, 8.3], [1.89, 12.9, 9.77], [3.11, 8.87, 9.77], [0.0, 15.75, 10.54], [5.0, 11.73, 10.54], [2.49, 9.69, 10.55], [2.51, 13.71, 10.55], [1.21, 9.72, 10.55], [3.79, 13.74, 10.56], [3.16, 10.47, 11.32], [1.84, 14.49, 11.32], [4.36, 15.99, 12.79], [0.65, 11.97, 12.79], [2.5, 10.76, 13.57], [2.5, 14.79, 13.57], [0.0, 12.77, 13.57], [0.0, 8.75, 13.57], [3.72, 12.77, 13.57], [1.29, 8.75, 13.57], [0.65, 13.58, 14.35], [4.36, 9.56, 14.35], [1.86, 11.06, 15.81], [3.15, 15.09, 15.81], [0.0, 13.88, 16.58], [0.0, 9.86, 16.58], [2.5, 15.89, 16.58], [2.5, 11.87, 16.58], [1.21, 15.89, 16.58], [3.79, 11.87, 16.58], [3.15, 8.65, 17.36], [1.86, 12.67, 17.36], [4.28, 14.2, 18.9], [0.73, 10.28, 18.83], [2.51, 8.87, 19.52], [2.42, 12.83, 19.58], [4.97, 10.97, 19.6], [4.95, 14.91, 19.72], [3.7, 10.88, 19.5], [1.23, 14.91, 19.68], [0.48, 11.79, 20.45], [4.33, 15.64, 20.6], [1.62, 9.41, 21.54], [2.96, 12.82, 21.91], [4.94, 11.81, 22.76], [0.05, 7.91, 22.61], [2.35, 13.72, 22.54], [2.35, 9.85, 22.46], [1.1, 13.9, 22.45], [3.61, 9.92, 22.44], [3.05, 14.49, 23.35], [1.67, 10.3, 23.53], [2.45, 6.64, 41.18], [1.07, 8.09, 41.1], [3.81, 10.55, 41.1], [4.95, 6.64, 39.76], [2.44, 9.32, 39.77], [3.69, 7.98, 38.46], [1.2, 10.66, 38.46], [2.45, 6.64, 37.18], [4.95, 9.32, 37.19], [1.19, 7.98, 35.91], [3.7, 10.66, 35.91], [4.95, 6.64, 34.62], [2.44, 9.32, 34.62], [3.7, 7.98, 33.33], [1.19, 10.66, 33.33], [2.44, 6.64, 32.04], [4.95, 9.32, 32.04], [1.19, 7.98, 30.76], [3.7, 10.66, 30.76], [4.95, 6.64, 29.44], [2.45, 9.3, 29.46], [3.67, 7.94, 28.15], [1.21, 10.66, 28.22], [2.43, 6.62, 26.76], [4.94, 9.33, 26.93], [1.1, 8.0, 25.57], [3.81, 10.78, 25.67], [2.17, 9.72, 24.9], [2.45, 1.28, 41.18], [1.07, 2.73, 41.1], [3.81, 5.19, 41.1], [4.95, 1.27, 39.76], [2.44, 3.96, 39.77], [3.69, 2.61, 38.46], [1.2, 5.3, 38.46], [2.45, 1.28, 37.18], [4.95, 3.96, 37.19], [1.19, 2.62, 35.91], [3.7, 5.3, 35.91], [4.95, 1.28, 34.62], [2.44, 3.96, 34.62], [3.7, 2.62, 33.33], [1.19, 5.3, 33.33], [2.44, 1.28, 32.04], [4.95, 3.96, 32.04], [1.19, 2.62, 30.76], [3.7, 5.3, 30.76], [4.94, 1.28, 29.48], [2.42, 3.98, 29.46], [3.68, 2.63, 28.23], [1.18, 5.31, 28.13], [2.43, 1.29, 26.96], [4.9, 3.94, 26.89], [1.05, 2.48, 25.7], [3.72, 5.19, 25.42], [2.43, 3.65, 24.68], [2.45, 12.0, 41.18], [1.07, 13.45, 41.1], [3.81, 15.91, 41.1], [4.95, 12.0, 39.76], [2.44, 14.68, 39.77], [3.69, 13.34, 38.46], [1.2, 16.03, 38.46], [2.45, 12.0, 37.18], [4.95, 14.68, 37.19], [1.19, 13.34, 35.91], [3.7, 16.02, 35.91], [4.95, 12.0, 34.62], [2.44, 14.68, 34.62], [3.7, 13.34, 33.33], [1.19, 16.02, 33.33], [2.44, 12.0, 32.04], [4.95, 14.68, 32.04], [1.19, 13.34, 30.76], [3.7, 16.02, 30.76], [4.95, 12.0, 29.48], [2.45, 14.68, 29.5], [3.71, 13.36, 28.23], [1.21, 16.02, 28.24], [2.47, 12.03, 26.94], [4.98, 14.69, 26.95], [1.15, 13.32, 25.62], [3.8, 0.02, 25.7], [2.65, 14.6, 24.86]], "relaxed_positions_A": [[4.18, 1.81, 6.82], [0.81, 5.83, 6.82], [2.48, 4.45, 7.57], [2.52, 0.43, 7.57], [0.02, 6.56, 7.49], [4.97, 2.53, 7.49], [3.74, 6.44, 7.4], [1.25, 2.42, 7.4], [0.5, 7.47, 8.29], [4.49, 3.44, 8.3], [1.89, 4.85, 9.77], [3.11, 0.83, 9.77], [0.0, 7.7, 10.54], [5.0, 3.68, 10.54], [2.49, 1.65, 10.55], [2.51, 5.67, 10.55], [1.21, 1.68, 10.55], [3.79, 5.7, 10.56], [3.16, 2.43, 11.32], [1.84, 6.45, 11.32], [4.36, 7.95, 12.79], [0.65, 3.93, 12.79], [2.5, 2.72, 13.57], [2.5, 6.74, 13.57], [0.0, 4.73, 13.57], [0.0, 0.71, 13.57], [3.72, 4.73, 13.57], [1.29, 0.71, 13.57], [0.65, 5.53, 14.35], [4.36, 1.51, 14.35], [1.86, 3.02, 15.81], [3.15, 7.04, 15.81], [0.0, 5.84, 16.58], [0.0, 1.81, 16.58], [2.5, 7.85, 16.58], [2.5, 3.82, 16.58], [1.21, 7.85, 16.58], [3.79, 3.82, 16.58], [3.15, 0.61, 17.36], [1.86, 4.63, 17.36], [4.33, 6.12, 18.81], [0.62, 2.0, 18.88], [2.51, 0.79, 19.64], [2.51, 4.88, 19.61], [4.99, 2.82, 19.64], [0.03, 6.92, 19.54], [3.7, 2.82, 19.65], [1.31, 6.87, 19.5], [0.63, 3.63, 20.39], [4.46, 7.79, 20.29], [1.83, 1.31, 22.05], [3.33, 5.44, 21.74], [4.96, 4.06, 22.6], [0.02, 16.0, 22.81], [2.49, 6.23, 22.32], [2.69, 2.11, 22.55], [1.23, 5.9, 22.35], [3.94, 1.89, 22.5], [2.85, 7.33, 22.82], [2.32, 3.25, 23.09], [4.18, 9.86, 6.82], [0.81, 13.87, 6.82], [2.48, 12.49, 7.57], [2.52, 8.47, 7.57], [0.02, 14.6, 7.49], [4.97, 10.58, 7.49], [3.74, 14.49, 7.4], [1.25, 10.46, 7.4], [0.5, 15.52, 8.29], [4.49, 11.49, 8.3], [1.89, 12.9, 9.77], [3.11, 8.87, 9.77], [0.0, 15.75, 10.54], [5.0, 11.73, 10.54], [2.49, 9.69, 10.55], [2.51, 13.71, 10.55], [1.21, 9.72, 10.55], [3.79, 13.74, 10.56], [3.16, 10.47, 11.32], [1.84, 14.49, 11.32], [4.36, 15.99, 12.79], [0.65, 11.97, 12.79], [2.5, 10.76, 13.57], [2.5, 14.79, 13.57], [0.0, 12.77, 13.57], [0.0, 8.75, 13.57], [3.72, 12.77, 13.57], [1.29, 8.75, 13.57], [0.65, 13.58, 14.35], [4.36, 9.56, 14.35], [1.86, 11.06, 15.81], [3.15, 15.09, 15.81], [0.0, 13.88, 16.58], [0.0, 9.86, 16.58], [2.5, 15.89, 16.58], [2.5, 11.87, 16.58], [1.21, 15.89, 16.58], [3.79, 11.87, 16.58], [3.15, 8.65, 17.36], [1.86, 12.67, 17.36], [4.26, 14.2, 18.87], [0.76, 10.31, 18.8], [2.53, 8.88, 19.52], [2.43, 12.82, 19.58], [4.98, 10.99, 19.56], [4.95, 14.91, 19.69], [3.71, 10.88, 19.43], [1.23, 14.92, 19.63], [0.46, 11.82, 20.42], [4.35, 15.64, 20.57], [1.58, 9.46, 21.5], [2.95, 12.8, 21.91], [4.94, 11.83, 22.77], [0.06, 7.94, 22.6], [2.35, 13.73, 22.5], [2.32, 9.88, 22.43], [1.1, 13.94, 22.38], [3.58, 9.95, 22.37], [3.06, 14.52, 23.3], [1.65, 10.28, 23.51], [2.45, 6.63, 41.16], [1.08, 8.08, 41.07], [3.82, 10.55, 41.07], [4.95, 6.63, 39.74], [2.45, 9.31, 39.74], [3.7, 7.97, 38.44], [1.21, 10.66, 38.44], [2.45, 6.63, 37.15], [4.95, 9.31, 37.16], [1.2, 7.97, 35.88], [3.7, 10.65, 35.88], [4.95, 6.63, 34.59], [2.45, 9.31, 34.59], [3.7, 7.97, 33.31], [1.2, 10.65, 33.31], [2.45, 6.63, 32.02], [4.95, 9.31, 32.02], [1.2, 7.97, 30.73], [3.7, 10.65, 30.73], [4.95, 6.63, 29.42], [2.45, 9.3, 29.44], [3.67, 7.94, 28.13], [1.21, 10.66, 28.17], [2.44, 6.62, 26.76], [4.95, 9.3, 26.9], [1.12, 7.98, 25.54], [3.83, 10.76, 25.62], [2.17, 9.7, 24.89], [2.45, 1.27, 41.16], [1.08, 2.72, 41.07], [3.82, 5.18, 41.07], [4.95, 1.27, 39.74], [2.45, 3.95, 39.74], [3.7, 2.61, 38.44], [1.21, 5.3, 38.44], [2.45, 1.27, 37.15], [4.95, 3.95, 37.16], [1.2, 2.61, 35.88], [3.7, 5.29, 35.88], [4.95, 1.27, 34.59], [2.45, 3.95, 34.59], [3.7, 2.61, 33.31], [1.2, 5.29, 33.31], [2.45, 1.27, 32.02], [4.95, 3.95, 32.02], [1.2, 2.61, 30.73], [3.7, 5.29, 30.73], [4.95, 1.28, 29.46], [2.43, 3.97, 29.44], [3.68, 2.62, 28.19], [1.2, 5.3, 28.1], [2.43, 1.28, 26.94], [4.91, 3.94, 26.86], [1.05, 2.47, 25.65], [3.72, 5.19, 25.37], [2.45, 3.65, 24.65], [2.45, 12.0, 41.16], [1.08, 13.44, 41.07], [3.82, 15.91, 41.07], [4.95, 11.99, 39.74], [2.45, 14.68, 39.74], [3.7, 13.33, 38.44], [1.21, 16.02, 38.44], [2.45, 12.0, 37.15], [4.95, 14.68, 37.16], [1.2, 13.34, 35.88], [3.7, 16.02, 35.88], [4.95, 11.99, 34.59], [2.45, 14.68, 34.59], [3.7, 13.34, 33.31], [1.2, 16.02, 33.31], [2.45, 11.99, 32.02], [4.95, 14.68, 32.02], [1.2, 13.34, 30.73], [3.7, 16.02, 30.73], [4.96, 11.99, 29.46], [2.46, 14.67, 29.47], [3.72, 13.34, 28.18], [1.21, 16.01, 28.21], [2.48, 12.02, 26.9], [4.99, 14.68, 26.92], [1.16, 13.31, 25.55], [3.81, 0.02, 25.66], [2.67, 14.6, 24.82]], "largest_force_eV_per_A": 0.222}, "notes_on_the_results": {"warnings": ["BeSe's bare levels, and so the dipole, are those of its partly filled plane, and may be far from a real surface's. So may the line-up, where the crystals hardly bond."]}, "run_times": ["structure search with the learned potential PET-MAD and D3 (204 atoms): 903 s on 16 vCPUs (AMD EPYC).", "r²SCAN+rVV10 potentials and edges of a bulk crystal in our DFT code, 2 runs (2 to 10 atoms): 5 to 12 s each on 16 vCPUs (Intel Xeon).", "HSE06 band edges of a bulk crystal in our DFT code, 2 runs (2 to 10 atoms): 6 to 9 s each on 16 vCPUs (AMD EPYC).", "r²SCAN+rVV10 relaxation of a slab in our DFT code, 5 runs (84 to 204 atoms): 78 to 2,033 s each on 16 vCPUs (AMD EPYC, Intel Xeon).", "r²SCAN+rVV10 single point of a slab in our DFT code, 5 runs (84 to 204 atoms): 45 to 216 s each on 16 vCPUs (Intel Xeon)."]}